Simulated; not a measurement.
{"formula": "Ti4CrSi3", "space_group": "I4/mcm", "property": "orbital make-up of the electronic states", "method": {"name": "r²SCAN, with Löwdin's projections of the states", "program": "our DFT code", "known_error": "In our tests on 61 crystals, our DFT code and VASP agreed within 0.05 eV on a centre and 1 point on a share nine times in ten, but another choice of orbitals often changes a share by 10 to 60% of itself, and typically moves a centre by 0.1 eV, or by 0.3 for an early metal's d and 0.7 for a metal's p."}, "notes": ["Our DFT code projects the states on free atoms' orbitals, made orthogonal by Löwdin's method, and our own script averages over energy, so counts and shares are approximate.", "A shell's centre is the mean energy of the middle 80% of its filled states, over all its element's atoms, and its marks are the means around their 10% and 90% points. Its count includes its share of the bonds, so a formally empty shell has one too.", "Energies are from the Fermi level, and states are counted down to −17 eV. A shell may have gaps between its marks, so its centre is a mean and needn't be a level. Weight in a distant band can pull a mark far out, and the centre too.", "Densities of states are of both spins, and are converged to about 5%, except beside narrow peaks and in dips. Those at the Fermi level are averaged over about 0.1 eV, so beside a steep edge they take in its tail.", "The rest of the states lies in shells that aren't named, such as most elements' outer s, or in no orbital, as between the atoms. Most metals' empty p shells aren't projected on, so their neighbours' counts and shares take in part of that weight.", "The remaining notes are on the crystal's structure and ground state.", "r²SCAN can give a metal moments that are too large, or that the real one lacks, and can choose the wrong order."], "values": {"filled_shells": {"Ti 3d": {"electrons_per_atom": 3.0, "centre_eV": -1.72, "lower_mark_eV": -4.9, "upper_mark_eV": -0.3}, "Cr 3d": {"electrons_per_atom": 5.2, "centre_eV": -2.19, "lower_mark_eV": -4.2, "upper_mark_eV": -0.7}, "Si 3p": {"electrons_per_atom": 3.2, "centre_eV": -3.32, "lower_mark_eV": -5.9, "upper_mark_eV": -1.6}}, "states_at_the_fermi_level_per_eV_per_atom": 0.52, "mean_states_per_eV_per_atom_in_ranges_from_the_fermi_level": {"−1.5 to 0 eV": 0.75, "−0.3 to 0 eV": 0.61, "0 to 0.3 eV": 0.72, "0 to 1.5 eV": 0.77}, "shares_at_the_fermi_level_percent": {"Ti 3d": 73, "Cr 3d": 14, "Si 3p": 5, "the rest": 7}, "states_at_the_fermi_level_per_eV_per_atom_of_its_element": {"Ti 3d": 0.76, "Cr 3d": 0.6, "Si 3p": 0.075}}, "structure": {"cell": {"a": 9.771, "c": 4.873}, "sites": [["Ti", "16k", 0.0811, 0.2197, 0], ["Cr", "4b", 0, 0.5, 0.25], ["Si", "4a", 0, 0, 0.25], ["Si", "8h", 0.1554, 0.6554, 0]], "relaxed_in": "r²SCAN", "starting_structure": "a guess, made by putting other elements into another crystal's structure, and relaxing or resizing it with learned potentials"}, "ground_state": {"method": "r²SCAN", "program": "our DFT code", "energy_above_hull_meV_per_atom": 0, "magnetic_order": "antiferromagnetic"}, "notes_on_the_results": {"notes": ["Within 1.5 eV of the Fermi level the density of states, per eV and atom and averaged over about 0.1 eV, is highest (1.12) at −0.65 eV. It stays above half of that from −0.88 to −0.12 eV. Within 1.5 eV of the Fermi level it is lowest (0.52) at −0.05 eV."]}, "run_times": {"this_property": ["Our DFT code, r²SCAN single point with density of states (32 atoms, 192 k-points, 980-point k-mesh for the density of states, spin-polarised): 4.8 min on 16 vCPUs (AMD EPYC)."]}}